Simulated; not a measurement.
{"material": "Fm-3m Pd(100) on P4/nmm AgLaOS(102)", "family": "metals on semiconductors and insulators", "design": {"substrate": "AgLaOS", "film": "Pd", "fit": 1}, "method": "One abrupt interface between two stoichiometric slabs in vacuum, at 0 K, with the film strained to the substrate. Indices are on the axes of each space group's standard setting. Each crystal was relaxed beforehand in r²SCAN+rVV10 in VASP. The learned potential PET-MAD ranked its faces and endings, and with D3 chose the arrangement, and but for magnetic metals and some other magnets set the film's thinning and inner displacements and each slab's far face, which DFT holds as they are. r²SCAN+rVV10 in our DFT code (PAW, 480 eV, dipole correction) relaxed up to 6 Å on each side of the interface, and the same atoms of each slab alone, for up to three pairs of endings. The values are those of the pair with the highest work of separation less the cost of its two cuts, which is the potential's less what the bare slabs gain in DFT. Band edges are those of the unstrained bulk crystals in HSE06, plus any spin–orbit shift from r²SCAN in VASP, lined up by the atoms' potentials in each slab's middle, and followed to the interface along any field there.", "check_against_measurements": {"summary": "The barriers were compared with published measurements on 249 pairs, whatever face was measured and with a pair's two barriers related by its measured gap, and were 0.45 eV off for electrons and 0.53 for holes (root mean square), with the largest misses on wide gaps. Their differences between two substrates under one metal beat predicting none, though for electrons only narrowly without the gaps of over 5 eV, but those between two metals on one substrate didn't: they were 0.44 eV off against 0.38, though 70% of those measured at 0.2 eV or more had the right sign. The works were compared with those of 62 pairs, mostly from liquid drops on ceramics or glass and then raised by 28% (the median by which the solid metals' calculated surface energies exceed their liquids' measured surface tensions), and were 0.76 J/m² too high on average, most of all on nitrides, SiC and diamond, and their differences were worse than predicting none (1.04 against 0.54 J/m²). The dipole is unchecked. Where two metals' barriers were calculated to differ by 0.65 eV or more, the measured difference was typically a third of that, so a ranking of metals is the calculation's, and may not hold in real contacts. The 25 electron barriers that were calculated at 0.6 eV or less, with 1.5 eV or more for holes, were 0.5 eV too low on average. About a fifth of the library was added after this comparison: most of its magnets, ordered alloys and semimetals, every crystal of over 24 atoms, and those with Pr, Nd or a noble gas. Eleven electron barriers with those metals, seven of them Cr's, were then 0.77 eV off, or 0.43 without Cr on BN, which was 2.2 eV too low. Three more were stopped unfinished.", "properties": {"electron barrier": {"bar": "missed, with an error in a change of substrate of 0.63 eV, against a bar of 0.40 and 1.31 for predicting no change", "least_change_taken_as_resolved": "0.65 eV"}, "hole barrier": {"bar": "missed, with an error in a change of substrate of 0.80 eV, against a bar of 0.40 and 1.71 for predicting no change", "least_change_taken_as_resolved": "0.8 eV"}}, "failed": {"a barrier's change between two metals on one substrate": "an error of 0.44 eV, against a bar of 0.40 and 0.38 for predicting no change", "work of separation": "an error in a change of 1.04 J/m², against a bar of 0.45 and 0.54 for predicting no change"}}, "known_limit": "Against measurements of liquid metals on crystals with a gap, this method's works of separation did worse than predicting no change. They are those of ideal, clean faces, and can be many times the measured ones, above all on diamond, SiC and nitrides.", "warnings": ["Nothing tests how far the two crystals would react in time, or whether this interface could be grown. Other faces, endings or oxygen contents can give very different values."], "substrate": {"formula": "AgLaOS", "space_group": "P4/nmm", "lattice_lengths_A": [4.052, 4.052, 9.009], "face": "(102)", "cells_in_the_ending": 1, "outer_planes_before_relaxing": "AgO, S at 0.3 Å, La₂ at 0.8 Å, S at 1.2 Å", "on_the_relaxed_bare_face": "each element's outermost atom lies at a depth of 0.0 Å for O, 0.3 Å for S, 0.3 Å for Ag and 0.7 Å for La", "hse06_gap_eV": 2.39, "r2scan_rvv10_gap_without_spin_orbit_coupling_eV": 1.77, "spin_orbit_coupling_included": true, "bare_ionisation_energy_eV": 5.26, "bare_electron_affinity_eV": 2.87}, "film": {"formula": "Pd", "space_group": "Fm-3m", "lattice_lengths_A": [3.897, 3.897, 3.897], "face": "(100)", "cells_in_the_ending": 1, "outer_planes_before_relaxing": "Pd, Pd at 1.9 Å", "note": "The lattice lengths are the unstrained crystal's, and the bare levels the strained film's.", "bare_work_function_eV": 5.14}, "fit": "6 cells of Pd(100) on 1 of AgLaOS(102), with [001] along [010], in 49.1 Å² and 84 atoms; the film is strained by +4.0% and +3.6% in the plane and −6.1% along its normal", "values": {"electron_barrier_eV": 1.27, "hole_barrier_eV": 1.12, "work_of_separation_J_per_m2": 1.92, "shortest_distance_across_A": 2.07, "interface_dipole_eV": 1.0}, "standard_errors": {}, "definitions": {"electron_barrier_eV": "The substrate's conduction edge less the Fermi level.", "hole_barrier_eV": "The Fermi level less the substrate's valence edge.", "work_of_separation_J_per_m2": "The energy to part the interface into two relaxed slabs, with the film still strained.", "shortest_distance_across_A": "The shortest distance between an atom of the substrate and one of the film.", "interface_dipole_eV": "How far joining raises the film's levels against the substrate's, from where a common vacuum level puts them."}, "search": ["the learned potential PET-MAD, with D3's dispersion, relaxed 32 placings, and has a work of separation of 1.97 J/m² for this one", "AgLaOS ends, before relaxing and in one cell of its face, in AgO, S at 0.3 Å, La₂ at 0.8 Å, S at 1.2 Å"], "other_endings": [], "bonding": "shortest distance across 2.07 Å (Pd–O, the film's atom first); contacts within 1.17 times their covalent radii and 0.7 Å of both atoms' shortest: Pd–O 2.0 per nm² at 2.07 Å, Pd–S 6.1 per nm² at 2.31–2.59 Å, Pd–Ag 16.3 per nm² at 2.73–3.06 Å, Pd–La 10.2 per nm² at 3.01–3.84 Å", "structure": {"cell_A": [[4.052, 0.0, 0.0], [0.0, 12.118, 0.0], [0.0, 0.0, 40.96]], "symbols": "Ag O S La La S Ag O Ag O S La La S Ag O Ag O S La La S Ag O Ag O S La La S Ag O Ag O S La La S Ag O Ag O S La La S Ag O Pd Pd Pd Pd Pd Pd Pd Pd Pd Pd Pd Pd Pd Pd Pd Pd Pd Pd Pd Pd Pd Pd Pd Pd Pd Pd Pd Pd Pd Pd Pd Pd Pd Pd Pd Pd", "substrate_atoms": 48, "positions_from_the_learned_potential_A": [[0.0, 10.71, 7.07], [0.0, 4.63, 6.78], [0.0, 1.23, 7.04], [4.05, 6.86, 7.51], [2.02, 3.72, 7.51], [2.03, 9.27, 7.63], [2.03, 0.14, 8.22], [2.03, 5.94, 8.26], [4.05, 1.32, 9.73], [0.0, 7.31, 9.77], [0.0, 3.93, 10.07], [4.05, 9.61, 10.4], [2.03, 6.4, 10.61], [2.03, 12.06, 10.89], [2.02, 2.6, 11.25], [2.03, 8.68, 11.22], [0.0, 3.99, 12.73], [0.0, 10.05, 12.73], [0.0, 6.64, 13.07], [0.0, 0.2, 13.41], [2.03, 9.13, 13.55], [2.03, 2.7, 13.89], [2.03, 5.34, 14.24], [2.03, 11.4, 14.24], [0.0, 6.7, 15.74], [0.0, 0.64, 15.74], [0.0, 9.35, 16.09], [0.0, 2.91, 16.42], [2.03, 11.84, 16.57], [2.03, 5.41, 16.9], [2.03, 8.05, 17.25], [2.03, 1.99, 17.25], [0.0, 9.54, 18.93], [0.0, 3.36, 18.7], [0.0, 12.04, 19.26], [4.05, 5.63, 19.37], [2.02, 2.43, 19.55], [2.03, 8.18, 19.87], [2.02, 11.27, 20.77], [2.03, 4.72, 20.17], [4.05, 0.1, 22.79], [0.0, 6.06, 21.68], [0.0, 2.67, 21.93], [0.0, 8.3, 22.29], [2.02, 5.14, 22.5], [2.04, 10.51, 23.29], [2.03, 2.02, 23.26], [2.03, 7.44, 23.03], [2.02, 1.88, 34.18], [4.04, 1.88, 32.38], [2.02, 1.88, 30.57], [4.04, 1.85, 28.76], [2.02, 1.82, 26.93], [4.05, 1.97, 25.12], [2.02, 5.92, 34.18], [4.04, 5.92, 32.38], [2.02, 5.92, 30.57], [4.04, 5.95, 28.78], [2.02, 5.96, 27.02], [4.05, 5.88, 25.19], [4.04, 3.9, 34.18], [2.02, 3.9, 32.38], [4.04, 3.9, 30.57], [2.02, 3.88, 28.78], [4.05, 3.89, 27.03], [2.02, 3.98, 25.24], [2.02, 9.96, 34.18], [4.04, 9.96, 32.38], [2.02, 9.96, 30.57], [4.04, 9.97, 28.73], [2.02, 9.93, 26.83], [4.04, 9.93, 24.91], [4.04, 7.94, 34.18], [2.02, 7.94, 32.38], [4.04, 7.94, 30.57], [2.02, 7.98, 28.76], [4.05, 7.98, 26.91], [2.02, 7.81, 25.04], [4.04, 11.98, 34.18], [2.02, 11.98, 32.38], [4.04, 11.98, 30.57], [2.02, 11.94, 28.74], [4.05, 11.96, 26.9], [2.02, 12.04, 25.03]], "relaxed_positions_A": [[0.0, 10.71, 7.07], [0.0, 4.63, 6.78], [0.0, 1.23, 7.04], [4.05, 6.86, 7.51], [2.02, 3.72, 7.51], [2.03, 9.27, 7.63], [2.03, 0.14, 8.22], [2.03, 5.94, 8.26], [4.05, 1.32, 9.73], [0.0, 7.31, 9.77], [0.0, 3.93, 10.07], [4.05, 9.61, 10.4], [2.03, 6.4, 10.61], [2.03, 12.06, 10.89], [2.02, 2.6, 11.25], [2.03, 8.68, 11.22], [0.0, 3.99, 12.73], [0.0, 10.05, 12.73], [0.0, 6.64, 13.07], [0.0, 0.2, 13.41], [2.03, 9.13, 13.55], [2.03, 2.7, 13.89], [2.03, 5.34, 14.24], [2.03, 11.4, 14.24], [0.0, 6.7, 15.74], [0.0, 0.64, 15.74], [0.0, 9.35, 16.09], [0.0, 2.91, 16.42], [2.03, 11.84, 16.57], [2.03, 5.41, 16.9], [2.03, 8.05, 17.25], [2.03, 1.99, 17.25], [-0.0, 9.56, 18.81], [-0.0, 3.37, 18.7], [0.0, 12.02, 19.38], [4.05, 5.64, 19.34], [2.03, 2.45, 19.57], [2.03, 8.22, 19.86], [2.03, 11.25, 20.87], [2.03, 4.74, 20.17], [4.05, 0.13, 22.88], [0.0, 6.11, 21.67], [-0.0, 2.71, 21.95], [0.0, 8.33, 22.22], [2.03, 5.19, 22.49], [2.03, 10.48, 23.42], [2.02, 2.04, 23.3], [2.03, 7.49, 23.01], [2.02, 1.92, 34.19], [4.05, 1.92, 32.39], [2.02, 1.92, 30.58], [4.05, 1.88, 28.79], [2.02, 1.88, 26.98], [4.05, 2.02, 25.15], [2.02, 5.96, 34.19], [4.05, 5.96, 32.39], [2.02, 5.96, 30.58], [4.05, 5.99, 28.8], [2.02, 5.99, 27.05], [4.05, 5.89, 25.19], [4.05, 3.94, 34.19], [2.02, 3.94, 32.39], [4.05, 3.94, 30.58], [2.02, 3.93, 28.81], [4.05, 3.93, 27.06], [2.02, 4.01, 25.25], [2.02, 10.0, 34.19], [4.05, 10.0, 32.39], [2.02, 10.0, 30.58], [4.05, 10.0, 28.74], [2.02, 9.96, 26.85], [4.05, 9.98, 24.94], [4.05, 7.98, 34.19], [2.02, 7.98, 32.39], [4.05, 7.98, 30.58], [2.02, 8.02, 28.77], [4.05, 8.0, 26.93], [2.02, 7.82, 25.06], [4.05, 12.02, 34.19], [2.02, 12.02, 32.39], [4.05, 12.02, 30.58], [2.02, 11.98, 28.75], [4.05, 12.01, 26.92], [2.02, 12.09, 25.07]], "largest_force_eV_per_A": 0.063}, "run_times": ["structure search with the learned potential PET-MAD and D3 (84 atoms): 83 s on 16 vCPUs (Intel Xeon).", "r²SCAN+rVV10 potentials and edges of a bulk crystal in our DFT code (8 atoms): 13 s on 16 vCPUs (Intel Xeon).", "HSE06 band edges of a bulk crystal in our DFT code (8 atoms): 17 s on 16 vCPUs (Intel Xeon).", "r²SCAN+rVV10 relaxation of a slab in our DFT code, 3 runs (36 to 84 atoms): 45 to 296 s each on 16 vCPUs (AMD EPYC, Intel Xeon).", "r²SCAN+rVV10 single point of a slab in our DFT code, 3 runs (36 to 84 atoms): 67 to 339 s each on 16 vCPUs (AMD EPYC)."]}